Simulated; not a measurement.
{"material": "Pnnm NiSb₂(110) on I222 Ag₂BaSnSe₄(100)", "family": "metals on semiconductors and insulators", "design": {"substrate": "Ag2BaSnSe4", "film": "NiSb2", "fit": 1}, "method": "One abrupt interface between two stoichiometric slabs in vacuum, at 0 K, with the film strained to the substrate. Indices are on the axes of each space group's standard setting. Each crystal was relaxed beforehand in r²SCAN+rVV10 in VASP. The learned potential PET-MAD ranked its faces and endings, and with D3 chose the arrangement, and but for magnetic metals and some other magnets set the film's thinning and inner displacements and each slab's far face, which DFT holds as they are. r²SCAN+rVV10 in our DFT code (PAW, 480 eV, dipole correction) relaxed up to 6 Å on each side of the interface, and the same atoms of each slab alone, for up to three pairs of endings. The values are those of the pair with the highest work of separation less the cost of its two cuts, which is the potential's less what the bare slabs gain in DFT. Band edges are those of the unstrained bulk crystals in HSE06, plus any spin–orbit shift from r²SCAN in VASP, lined up by the atoms' potentials in each slab's middle, and followed to the interface along any field there.", "check_against_measurements": {"summary": "The barriers were compared with published measurements on 249 pairs, whatever face was measured and with a pair's two barriers related by its measured gap, and were 0.45 eV off for electrons and 0.53 for holes (root mean square), with the largest misses on wide gaps. Their differences between two substrates under one metal beat predicting none, though for electrons only narrowly without the gaps of over 5 eV, but those between two metals on one substrate didn't: they were 0.44 eV off against 0.38, though 70% of those measured at 0.2 eV or more had the right sign. The works were compared with those of 62 pairs, mostly from liquid drops on ceramics or glass and then raised by 28% (the median by which the solid metals' calculated surface energies exceed their liquids' measured surface tensions), and were 0.76 J/m² too high on average, most of all on nitrides, SiC and diamond, and their differences were worse than predicting none (1.04 against 0.54 J/m²). The dipole is unchecked. Where two metals' barriers were calculated to differ by 0.65 eV or more, the measured difference was typically a third of that, so a ranking of metals is the calculation's, and may not hold in real contacts. The 25 electron barriers that were calculated at 0.6 eV or less, with 1.5 eV or more for holes, were 0.5 eV too low on average. About a fifth of the library was added after this comparison: most of its magnets, ordered alloys and semimetals, every crystal of over 24 atoms, and those with Pr, Nd or a noble gas. Eleven electron barriers with those metals, seven of them Cr's, were then 0.77 eV off, or 0.43 without Cr on BN, which was 2.2 eV too low. Three more were stopped unfinished.", "properties": {"electron barrier": {"bar": "missed, with an error in a change of substrate of 0.63 eV, against a bar of 0.40 and 1.31 for predicting no change", "least_change_taken_as_resolved": "0.65 eV"}, "hole barrier": {"bar": "missed, with an error in a change of substrate of 0.80 eV, against a bar of 0.40 and 1.71 for predicting no change", "least_change_taken_as_resolved": "0.8 eV"}}, "failed": {"a barrier's change between two metals on one substrate": "an error of 0.44 eV, against a bar of 0.40 and 0.38 for predicting no change", "work of separation": "an error in a change of 1.04 J/m², against a bar of 0.45 and 0.54 for predicting no change"}}, "known_limit": "Against measurements of liquid metals on crystals with a gap, this method's works of separation did worse than predicting no change. They are those of ideal, clean faces, and can be many times the measured ones, above all on diamond, SiC and nitrides.", "warnings": ["Nothing tests how far the two crystals would react in time, or whether this interface could be grown. Other faces, endings or oxygen contents can give very different values."], "caution": "Some of these results are doubtful; see the notes after them.", "substrate": {"formula": "Ag2BaSnSe4", "space_group": "I222", "lattice_lengths_A": [7.139, 7.479, 8.349], "face": "(100)", "cells_in_the_ending": 1, "outer_planes_before_relaxing": "Se₂, Ag₂BaSn at 1.5 Å, Se₂ at 2.9 Å", "on_the_relaxed_bare_face": "each element's outermost atom lies at a depth of 0.0 Å for Se, 1.3 Å for Sn, 1.7 Å for Ag and 1.7 Å for Ba", "hse06_gap_eV": 0.87, "r2scan_rvv10_gap_without_spin_orbit_coupling_eV": 0.39, "spin_orbit_coupling_included": true, "bare_ionisation_energy_eV": 4.91, "bare_electron_affinity_eV": 4.04}, "film": {"formula": "NiSb2", "space_group": "Pnnm", "lattice_lengths_A": [5.172, 6.294, 3.848], "face": "(110)", "cells_in_the_ending": 1, "outer_planes_before_relaxing": "Sb, Sb at 1.1 Å, Ni₂ at 1.7 Å, Sb at 2.2 Å", "on_the_relaxed_bare_face": "each element's outermost atom lies at a depth of 0.0 Å for Sb and 1.7 Å for Ni", "note": "The lattice lengths are the unstrained crystal's, and the bare levels the strained film's.", "bare_work_function_eV": 4.72}, "fit": "2 cells of NiSb₂(110) on 1 of Ag₂BaSnSe₄(100), with [001] along [010], in 62.4 Å² and 92 atoms; the film is strained by +2.5% and −2.8% in the plane and +0.7% along its normal", "values": {"electron_barrier_eV": 0.74, "hole_barrier_eV": 0.14, "work_of_separation_J_per_m2": 0.74, "shortest_distance_across_A": 2.37, "interface_dipole_eV": -0.06}, "standard_errors": {"work_of_separation_J_per_m2": 0.03, "electron_barrier_eV": 0.21, "hole_barrier_eV": 0.21, "interface_dipole_eV": 0.22, "shortest_distance_across_A": 0.02}, "definitions": {"electron_barrier_eV": "The substrate's conduction edge less the Fermi level.", "hole_barrier_eV": "The Fermi level less the substrate's valence edge.", "work_of_separation_J_per_m2": "The energy to part the interface into two relaxed slabs, with the film still strained.", "shortest_distance_across_A": "The shortest distance between an atom of the substrate and one of the film.", "interface_dipole_eV": "How far joining raises the film's levels against the substrate's, from where a common vacuum level puts them.", "standard_errors": "Rough allowances for tied endings, a field in a slab, charge in r²SCAN's bands or a semimetal's gap on the k-mesh. They aren't statistical, and leave out the method's own error."}, "search": ["the learned potential PET-MAD, with D3's dispersion, relaxed 30 placings of 3 pairs of endings, and has a work of separation of 0.75 J/m² for this one", "Ag₂BaSnSe₄ ends, before relaxing and in one cell of its face, in Se₂, Ag₂BaSn at 1.5 Å, Se₂ at 2.9 Å", "NiSb₂ ends, before relaxing and in one cell of its face, in Sb, Sb at 1.1 Å, Ni₂ at 1.7 Å, Sb at 2.2 Å"], "other_endings": ["in the same DFT with NiSb₂ ending in Sb, Ni₂ at 0.6 Å, Sb at 1.1 Å, Sb at 2.2 Å, which ranks 0.00 J/m² behind: electron barrier 0.86 eV, hole barrier 0.02 eV, dipole −0.24 eV and work of separation 0.79 J/m², with a bare work function of 4.66 eV for NiSb₂ and Ni–Se nearest across (its joined cell's furthest atom, of Ag, moved 0.83 Å; less sure, for charge in r²SCAN's own bands and a rearranged bare slab)", "in the same DFT with NiSb₂ ending in Sb, Sb at 0.6 Å, Sb at 1.8 Å, Ni₂ at 2.3 Å, which ranks 0.28 J/m² behind: electron barrier 0.59 eV, hole barrier 0.28 eV, dipole +0.11 eV and work of separation 0.47 J/m², with a bare work function of 4.74 eV for NiSb₂ and Sb–Se nearest across (its joined cell's furthest atom, of Ag, moved 0.56 Å; less sure, for charge in r²SCAN's own bands and a rearranged bare slab)", "another pair of endings ties with the first, in this ranking or in the potential's alone, so its values could have come first"], "bonding": "shortest distance across 2.37 Å (Ni–Se, the film's atom first); contacts within 1.17 times their covalent radii and 0.7 Å of both atoms' shortest: Ni–Se 1.6 per nm² at 2.37 Å, Sb–Se 4.8 per nm² at 2.73–2.78 Å, Sb–Ag 3.2 per nm² at 2.77–3.06 Å, Sb–Sn 1.6 per nm² at 3.06 Å", "structure": {"cell_A": [[7.479, 0.0, 0.0], [0.0, 8.349, 0.0], [0.0, 0.0, 50.4]], "symbols": "Se Se Ag Ag Ba Sn Se Se Se Se Ag Ag Ba Sn Se Se Se Se Ag Ag Ba Sn Se Se Se Se Ag Ag Ba Sn Se Se Se Se Ag Ag Ba Sn Se Se Se Se Ag Ag Ba Sn Se Se Se Se Ag Ag Ba Sn Se Se Sb Sb Ni Ni Sb Sb Sb Sb Ni Ni Sb Sb Sb Sb Ni Ni Sb Sb Sb Sb Ni Ni Sb Sb Sb Sb Ni Ni Sb Sb Sb Sb Ni Ni Sb Sb", "substrate_atoms": 56, "positions_from_the_learned_potential_A": [[5.2, 1.6, 6.94], [2.29, 6.76, 6.93], [7.22, 1.43, 8.59], [0.27, 6.92, 8.59], [3.73, 4.18, 8.62], [3.74, 0.0, 8.22], [2.15, 1.39, 9.74], [5.33, 6.96, 9.74], [1.54, 5.63, 10.63], [5.93, 2.73, 10.63], [3.79, 6.74, 11.95], [3.68, 1.62, 11.95], [7.48, 0.0, 12.11], [7.48, 4.18, 12.0], [6.0, 5.63, 13.48], [1.48, 2.72, 13.48], [5.22, 1.45, 14.12], [2.26, 6.9, 14.12], [0.0, 2.68, 15.58], [0.0, 5.67, 15.58], [3.74, 4.17, 15.58], [3.74, 0.0, 15.58], [2.26, 1.45, 17.05], [5.22, 6.9, 17.05], [1.48, 5.63, 17.69], [6.0, 2.72, 17.69], [3.74, 6.86, 19.15], [3.74, 1.49, 19.15], [0.0, 0.0, 19.15], [0.0, 4.17, 19.15], [6.0, 5.63, 20.62], [1.48, 2.72, 20.62], [5.22, 1.45, 21.26], [2.26, 6.9, 21.26], [0.0, 2.68, 22.72], [0.0, 5.67, 22.72], [3.74, 4.17, 22.72], [3.74, 0.0, 22.72], [2.26, 1.45, 24.19], [5.22, 6.9, 24.19], [1.48, 5.63, 24.83], [6.0, 2.72, 24.83], [3.88, 6.71, 26.44], [3.76, 1.38, 26.27], [0.04, 8.31, 26.27], [0.0, 4.18, 26.25], [6.2, 5.68, 27.83], [1.41, 2.63, 27.66], [5.14, 1.09, 28.41], [2.31, 6.75, 28.58], [7.03, 2.58, 29.62], [0.64, 5.35, 30.17], [3.88, 4.01, 29.23], [3.84, 8.07, 30.29], [1.53, 1.18, 30.78], [5.92, 5.94, 31.58], [5.96, 4.81, 43.47], [0.35, 7.06, 42.55], [5.96, 0.35, 41.69], [0.35, 4.56, 41.74], [0.35, 2.04, 41.4], [5.96, 4.78, 40.09], [5.96, 7.58, 39.51], [0.35, 2.03, 38.48], [5.96, 3.7, 37.81], [0.35, 7.87, 37.81], [0.35, 5.36, 37.24], [5.96, 8.14, 36.04], [5.92, 2.63, 35.5], [0.41, 5.48, 34.39], [5.98, 7.06, 33.7], [0.33, 2.97, 33.87], [0.44, 0.44, 33.22], [6.02, 3.3, 32.11], [2.22, 4.81, 43.47], [4.09, 7.06, 42.55], [2.22, 0.35, 41.69], [4.09, 4.56, 41.74], [4.09, 2.04, 41.4], [2.22, 4.78, 40.09], [2.22, 7.58, 39.51], [4.09, 2.03, 38.48], [2.22, 3.7, 37.81], [4.09, 7.87, 37.81], [4.09, 5.36, 37.21], [2.23, 8.23, 36.17], [2.23, 2.66, 35.52], [4.03, 5.44, 34.33], [2.24, 7.17, 33.95], [4.05, 2.93, 33.73], [4.1, 0.38, 33.24], [2.05, 3.48, 32.15]], "relaxed_positions_A": [[5.2, 1.6, 6.94], [2.29, 6.76, 6.93], [7.22, 1.43, 8.59], [0.27, 6.92, 8.59], [3.73, 4.18, 8.62], [3.74, 0.0, 8.22], [2.15, 1.39, 9.74], [5.33, 6.96, 9.74], [1.54, 5.63, 10.63], [5.93, 2.73, 10.63], [3.79, 6.74, 11.95], [3.68, 1.62, 11.95], [7.48, 0.0, 12.11], [7.48, 4.18, 12.0], [6.0, 5.63, 13.48], [1.48, 2.72, 13.48], [5.22, 1.45, 14.12], [2.26, 6.9, 14.12], [0.0, 2.68, 15.58], [0.0, 5.67, 15.58], [3.74, 4.17, 15.58], [3.74, 0.0, 15.58], [2.26, 1.45, 17.05], [5.22, 6.9, 17.05], [1.48, 5.63, 17.69], [6.0, 2.72, 17.69], [3.74, 6.86, 19.15], [3.74, 1.49, 19.15], [0.0, 0.0, 19.15], [0.0, 4.17, 19.15], [6.0, 5.63, 20.62], [1.48, 2.72, 20.62], [5.22, 1.45, 21.26], [2.26, 6.9, 21.26], [0.0, 2.68, 22.72], [0.0, 5.67, 22.72], [3.74, 4.17, 22.72], [3.74, 0.0, 22.72], [2.26, 1.45, 24.19], [5.22, 6.9, 24.19], [1.48, 5.63, 24.83], [6.0, 2.72, 24.83], [3.88, 6.73, 26.44], [3.76, 1.37, 26.27], [0.05, 8.31, 26.27], [-0.01, 4.19, 26.26], [6.19, 5.7, 27.81], [1.4, 2.65, 27.67], [5.15, 1.09, 28.4], [2.31, 6.76, 28.58], [7.01, 2.62, 29.63], [0.64, 5.31, 30.14], [3.88, 4.0, 29.19], [3.87, 8.05, 30.28], [1.55, 1.19, 30.74], [5.96, 5.99, 31.59], [5.94, 4.8, 43.48], [0.34, 7.05, 42.57], [5.94, 0.34, 41.71], [0.34, 4.55, 41.75], [0.34, 2.03, 41.42], [5.95, 4.77, 40.11], [5.95, 7.57, 39.53], [0.34, 2.02, 38.5], [5.95, 3.69, 37.83], [0.34, 7.86, 37.83], [0.34, 5.37, 37.28], [5.96, 8.12, 36.04], [5.92, 2.62, 35.49], [0.4, 5.47, 34.39], [5.98, 7.05, 33.71], [0.32, 2.97, 33.85], [0.48, 0.44, 33.19], [5.99, 3.32, 32.12], [2.2, 4.8, 43.48], [4.07, 7.05, 42.57], [2.2, 0.34, 41.71], [4.08, 4.55, 41.75], [4.07, 2.03, 41.42], [2.21, 4.77, 40.11], [2.21, 7.57, 39.53], [4.08, 2.02, 38.5], [2.21, 3.69, 37.83], [4.08, 7.86, 37.83], [4.08, 5.37, 37.23], [2.21, 8.22, 36.17], [2.21, 2.67, 35.5], [4.03, 5.43, 34.32], [2.23, 7.14, 33.98], [4.05, 2.93, 33.74], [4.07, 0.37, 33.27], [2.06, 3.48, 32.14]], "largest_force_eV_per_A": 0.014}, "notes_on_the_results": {"warnings": ["The Fermi level has reached r²SCAN's own valence band, whose carriers hold it back, so the barriers are less sure. The edges are read just behind the relaxed atoms.", "The joined cell has rearranged, moving an atom of Se in Ag₂BaSnSe₄ by 1.2 Å, and another search could end elsewhere.", "Alone, the slab of Ag₂BaSnSe₄ has rearranged, moving an atom of Ag by 1.3 Å. Its bare levels are that slab's, and the work is measured against it."]}, "run_times": ["structure search with the learned potential PET-MAD and D3 (92 atoms): 158 s on 16 vCPUs (AMD EPYC).", "r²SCAN+rVV10 potentials and edges of a bulk crystal in our DFT code (8 atoms): 8 s on 16 vCPUs (AMD EPYC).", "HSE06 band edges of a bulk crystal in our DFT code (8 atoms): 16 s on 16 vCPUs (AMD EPYC).", "r²SCAN+rVV10 relaxation of a slab in our DFT code, 7 runs (36 to 92 atoms): 38 to 327 s each on 16 vCPUs (Intel Xeon).", "r²SCAN+rVV10 single point of a slab in our DFT code, 7 runs (36 to 92 atoms): 33 to 445 s each on 16 vCPUs (AMD EPYC, Intel Xeon)."]}